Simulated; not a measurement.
{"property": "nucleation of a metal on a surface: a small cluster, flat against heaped", "metal": "Sb", "atoms": 3, "substrate": "α-cristobalite SiO₂(101) with 4.9 F per nm²", "series": ["Sb clusters on α-cristobalite SiO₂(101) with 4.9 F per nm², by the number of atoms", "Clusters of 3 atoms on α-cristobalite SiO₂(101) with 4.9 F per nm², by the metal", "Clusters of 3 Sb atoms, by the substrate"], "slab": "The slab was cut from the bulk crystal, with two sheets of tetrahedra. Its lowest layers are held at the bulk's places, and their cut bonds are capped with H. Its top was annealed with the learned potential PET-MAD-S 1.6, and r²SCAN+rVV10 then chose among several forms. Its cell has 104 atoms.", "method": "Plane-wave PAW DFT, with a dipole correction, a 2×2 k-mesh and 0.03 eV of Gaussian smearing, from which the energies are extrapolated to none. r²SCAN+rVV10 (cutoff 570 eV) chose the structures. PBEsol (510 eV) and rev-vdW-DF2 (510 eV) relaxed those again wherever they give a value, with no wider search. All are on r²SCAN+rVV10's lattice. In the DFT code each final energy had a search for lower electronic states with collinear spins, which doesn't try every magnetic order. There is no spin–orbit, zero-point or thermal term, and no vibrations were calculated. The free atom is in each method's lowest state, which needn't be the real atom's.", "search": "The learned potentials PET-MAD-S v1.6.0 and PET-OMat-S v1.0.0 (with D3) and a third one relaxed 370 random, grown and altered starts, and any that split or came within 4.3 Å of its periodic image was dropped. r²SCAN+rVV10 at 450 eV on a 1×1 k-mesh shifted off Γ began to relax 16 of their low structures, and went on with 8, of which 4 had the full settings. A potential also chose some of the relaxations' steps, but every structure here ends on DFT's own forces (at most 0.06 eV/Å, or 0.08 in the other relaxed methods).", "definitions": "A cluster is heaped if an atom sits on top of others, or stands over 1.2 Å above one and clearly further from the slab, so an upright one counts. Any other is called flat, and can be tilted, puckered or even three-dimensional. Either may be a saddle. One under which a bond of the slab has parted counts apart, as reacted. Reactions, alloying and defects weren't searched for. But for their difference, the energies are of the lower of flat and heaped, and a positive binding is a gain.", "known_errors": "This method missed our own marks against measurements. In r²SCAN+rVV10, dimers' binding on metals had a median error of 47% (0.09 eV; always guessing the measured median gives 34%), too strong in 6 of 14, with the right sign in 10 of 11 changes over 0.1 eV. Lone atoms' binding, nearly all on metals, had a median error of 26% (0.53 eV; always guessing the measured median gives 15%), too strong in 21 of 26, with the right sign in 48 of 62 changes over 0.1 eV. Whether the flat cluster of six is the lower gave the observed wetting in 50 of 59 pairs, and wrongly said 'wets' in 9 and 'does not wet' in 0, while guessing that metals alone are wetted gets 50. No nitride, silica or passivated face was among these. A search of twice the effort from another seed, on 25 random pairs of this sort, ended over 0.1 eV lower for 8 of 129 structures and as much higher for 1 (by at most 1.2 eV, or 11% of that one's binding against free atoms). It found 6 forms that the first hadn't, and missed 3. With a denser mesh (and a metal one layer thicker) or a wider sheet, the binding per atom of 12 clusters of four against free atoms moved by at most 0.09 eV (2%). Heaped less flat moved by at most 0.11 eV (10% of its mean size), but for one case whose new search missed the lowest heap, by 2.0 eV.", "energies_eV": {"heaped less flat, for the whole cluster (positive if flat is lower)": {"r²SCAN+rVV10": 0.03, "PBEsol": 0.0, "rev-vdW-DF2": 0.03}, "binding per atom, against lone adatoms": {"r²SCAN+rVV10": 1.69, "PBEsol": 2.03, "rev-vdW-DF2": 1.84}, "binding of the last atom, against a lone adatom": {"r²SCAN+rVV10": 2.31, "PBEsol": 2.61, "rev-vdW-DF2": 2.28}, "binding per atom, against free atoms": {"r²SCAN+rVV10": 1.86, "PBEsol": 2.06, "rev-vdW-DF2": 2.0}}, "agreement_on_the_sign": {"heaped less flat, for the whole cluster (positive if flat is lower)": "too close to tell, as a value is within 0.05 eV of zero", "binding per atom, against lone adatoms": "all 3 methods agree"}, "structures_in_r²SCAN+rVV10": {"surface_cell_ang": [[12.86, 0.0], [-2.05, 12.69]], "flat": {"shape": "planar", "raised_atoms": 0, "distances_between_neighbours_ang": [2.7, 2.7, 2.86], "each_atom's_nearest_in_the_slab_ang": ["F 3.70", "O 3.72", "F 3.61"], "heights_over_the_clean_slab's_highest_atom_but_H_ang": [1.95, 2.0, 2.09], "largest_move_of_a_slab_atom_but_H_ang": 0.08, "bader_charge_e": 0.08, "atoms'_Hirshfeld_moments_muB": [0.6, 0.6, -0.3], "moment_of_the_cell_muB": 1.0, "highest_filled_and_lowest_empty_level_on_the_mesh_from_the_vacuum_eV": [-4.83, -3.88], "binding_within_the_cluster_lifted_off_and_frozen_eV": 5.19, "binding_of_that_frozen_cluster_to_the_slab_eV": 0.38, "distance_to_its_periodic_image_ang": 10.3, "atoms_from_its_middle_ang": ["Sb -1.58 0.34 -0.06", "Sb 0.60 -1.51 -0.02", "Sb 0.99 1.17 0.08"], "nearest_slab_atoms_ang": ["F 3.23 0.00 -2.49", "F -0.55 3.20 -2.50", "F -2.36 -2.70 -2.04", "O -0.85 -1.13 -3.42", "F 3.06 3.68 -2.02"]}, "heaped": {"shape": "planar", "raised_atoms": 1, "distances_between_neighbours_ang": [2.69, 2.71, 2.87], "each_atom's_nearest_in_the_slab_ang": ["F 3.66", "F 4.56", "F 3.69"], "heights_over_the_clean_slab's_highest_atom_but_H_ang": [1.85, 3.78, 1.58], "largest_move_of_a_slab_atom_but_H_ang": 0.05, "bader_charge_e": 0.07, "atoms'_Hirshfeld_moments_muB": [0.6, -0.3, 0.6], "moment_of_the_cell_muB": 1.0, "highest_filled_and_lowest_empty_level_on_the_mesh_from_the_vacuum_eV": [-4.73, -3.8], "binding_within_the_cluster_lifted_off_and_frozen_eV": 5.19, "binding_of_that_frozen_cluster_to_the_slab_eV": 0.35, "distance_to_its_periodic_image_ang": 10.0, "atoms_from_its_middle_ang": ["Sb 1.42 -0.55 -0.55", "Sb -0.02 0.66 1.37", "Sb -1.40 -0.11 -0.82"], "nearest_slab_atoms_ang": ["F 0.65 2.16 -2.88", "O -3.38 1.07 -3.80", "F 4.37 -1.05 -2.86", "O 0.37 -2.13 -3.82", "F -4.88 -0.46 -2.40", "F -1.15 -3.64 -2.40", "O 1.48 0.22 -4.39", "O -2.25 -2.20 -4.25", "O -0.92 1.18 -4.74"]}}, "lone_adatom": {"binding_against_the_free_atom_eV": {"r²SCAN+rVV10": 0.17, "PBEsol": 0.03, "rev-vdW-DF2": 0.16}, "in_r²SCAN+rVV10": {"each_atom's_nearest_in_the_slab_ang": ["F 3.71"], "heights_over_the_clean_slab's_highest_atom_but_H_ang": [1.6], "largest_move_of_a_slab_atom_but_H_ang": 0.03, "bader_charge_e": 0.05, "atoms'_Hirshfeld_moments_muB": [2.8], "moment_of_the_cell_muB": 3.0, "highest_filled_and_lowest_empty_level_on_the_mesh_from_the_vacuum_eV": [-5.95, -3.32]}}, "free_atom's_unpaired_electrons": {"r²SCAN+rVV10": 3.0, "PBEsol": 3.0, "rev-vdW-DF2": 3.0, "HSE06+D3(BJ)": 3.0}, "clean_slab_in_r²SCAN+rVV10": {"band_edges_from_the_vacuum_on_a_2x2_mesh_through_Gamma_eV": [-9.39, -2.32]}, "other_runs": "Those of the lone adatom, the clean slab and the other references are in this pair's record of two atoms, and each smaller cluster's in its own.", "run_times": ["relaxations with a learned potential, and not DFT, 4 runs (107 atoms): 1 to 17 s each on one shared H100.", "search for a cluster's structures on the learned potential PET-MAD-S v1.6.0 (107 atoms): 766 s on 8 vCPUs (AMD EPYC).", "search for a cluster's structures on the learned potential PET-OMat-S v1.0.0 (107 atoms): 423 s on 8 vCPUs (Intel Xeon).", "r²SCAN+rVV10 points of a first look at a cluster, in the DFT code, 4 runs (107 atoms): 88 to 180 s each on 8 vCPUs (AMD EPYC, Intel Xeon).", "r²SCAN+rVV10 points of a first look at a cluster (first steps chosen on PET-MAD-S v1.6.0, corrected to them), in the DFT code, 8 runs (107 atoms): 100 to 516 s each on 8 vCPUs (AMD EPYC, AMD EPYC 9755, Intel Xeon).", "r²SCAN+rVV10 points of a first look at a cluster (first steps chosen on PET-OMat-S v1.0.0, corrected to them), in the DFT code, 4 runs (107 atoms): 150 to 391 s each on 8 vCPUs (AMD EPYC, AMD EPYC 9755, Intel Xeon).", "r²SCAN+rVV10 points that relax a cluster, in the DFT code, 4 runs (107 atoms): 67 to 465 s each on 8 vCPUs (AMD EPYC, AMD EPYC 9755, Intel Xeon).", "r²SCAN+rVV10 points that relax a cluster (first steps chosen on PET-MAD-S v1.6.0, corrected to them), in the DFT code, 4 runs (107 atoms): 143 to 1,153 s each on 8 vCPUs (AMD EPYC 9755, Intel Xeon).", "r²SCAN+rVV10 points that relax a cluster, with the search for lower states, in the DFT code, 4 runs (107 atoms): 498 to 613 s each on 16 vCPUs (AMD EPYC, AMD EPYC 9755).", "PBEsol points that relax a cluster, with the search for lower states, in the DFT code, 2 runs (107 atoms): 147 to 194 s each on 16 vCPUs (AMD EPYC).", "rev-vdW-DF2 points that relax a cluster, with the search for lower states, in the DFT code, 2 runs (107 atoms): 214 to 392 s each on 16 vCPUs (AMD EPYC, Intel Xeon).", "r²SCAN+rVV10 single points of a cluster lifted off its slab, with the search for lower states, in the DFT code, 2 runs (3 atoms): 127 to 188 s each on 8 vCPUs (Intel Xeon)."]}